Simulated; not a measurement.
{"series": "Tensile strength of grain boundaries of Cu (fcc) with Ti", "what_changes": "the boundary, and with it the coverage", "about": "These values are gathered from the members' own records, and the series may have further members that aren't given here. A pair of members is compared in the methods that have both. The methods disagree on it if two put it in opposite orders, each by more than any stated margin, and it's otherwise too close to tell if one is within that margin. Signs are counted likewise. A percentage is null where the mean size is within the margin. Agreement between methods doesn't show that they're right.", "quantities": [{"quantity": "the ideal tensile strength, in GPa", "methods_and_checks": ["Plane-wave PAW DFT in VASP 6.6.1 (our patched build, which its runs name), at 0 K, without vibrations or spin–orbit coupling. A periodic bicrystal is stretched along its boundaries' normal, with its width held at the bulk's and no shear strain, and its atoms are relaxed at each step. The strength is the highest normal stress on that path. r²SCAN, PBEsol and RPBE each have a path of their own, on their own lattice and with their own random shaking. The cell is too small for a crack or a dislocation to start locally, so this is an ideal strength, far above a real one. In our tests, other shaking and a finer k-mesh changed 15 strengths of six boundaries by a median 2%, but one by over 10% (Cu with Bi), and moved Cu's stresses before the peak by up to 9% of its strength, and Al's by about 5%. Merely rerunning an Ir boundary that rearranges changed its strength by up to 12%. Doubling the cell's narrow side lowered the strength of Mo's Σ5 (310) by 11%, and made the Σ3 (111) of Mo and W give way sooner too, but didn't change that of NiAl's Σ5 (310). A second code, our DFT code, with the unstretched cell's height and shear relaxed, gave seven r²SCAN strengths from 5% lower to 0.5% higher. This sort passed its lab check, of the sign of a guest's effect in metals, but with no margin. By the median of two or three boundaries, r²SCAN had the right sign for 36 of 37 pairs of guest and metal that mechanical tests find embrittled, and for 4 of 6 that they find strengthened. Three of those six changes are within 2% of zero, and it wrongly has Th weaken Ir by about 30%. Two more pairs had too few values. Most of the measurements are loose, and the strengths' sizes are unchecked."], "members": [{"member": "Σ5 (210)[001] symmetric tilt boundary, at 7.0 atoms per nm²", "note": "At its highest point in PBEsol and RPBE the fixed cell also bears a shear stress, of up to 8% of its strength, so grains that were free to slide might give another value. In PBEsol and RPBE, the boundary with Ti left its starting form before its highest stress, as neighbours slid by over 1 Å, so that is a rearranged structure's.", "r²SCAN": 18.6, "PBEsol": 18.9, "RPBE": 13.2}, {"member": "Σ5 (310)[001] symmetric tilt boundary, at 4.9 atoms per nm²", "r²SCAN": 20.3, "PBEsol": 22.7, "RPBE": 16.7}], "agreement": {"margin": 1.1, "all methods": {"on_each_member's_sign": {"agree": 2, "disagree": 0}, "on_each_pair's_order": {"agree": 1, "disagree": 0}}, "PBEsol against r²SCAN": {"on_each_member's_sign": {"agree": 2, "disagree": 0}, "on_each_pair's_order": {"agree": 1, "disagree": 0}, "mean_difference": 1.35, "mean_absolute_difference_as_percent_of_the_mean_size": 6.9, "mean_absolute_difference_in_changes_between_members_as_percent_of_their_mean_size": 123.5}, "RPBE against r²SCAN": {"on_each_member's_sign": {"agree": 2, "disagree": 0}, "on_each_pair's_order": {"agree": 1, "disagree": 0}, "mean_difference": -4.5, "mean_absolute_difference_as_percent_of_the_mean_size": 23.1, "mean_absolute_difference_in_changes_between_members_as_percent_of_their_mean_size": 105.9}}}, {"quantity": "its change from that of the clean boundary, in per cent", "methods_and_checks": ["Plane-wave PAW DFT in VASP 6.6.1 (our patched build, which its runs name), at 0 K, without vibrations or spin–orbit coupling. A periodic bicrystal is stretched along its boundaries' normal, with its width held at the bulk's and no shear strain, and its atoms are relaxed at each step. The strength is the highest normal stress on that path. r²SCAN, PBEsol and RPBE each have a path of their own, on their own lattice and with their own random shaking. The cell is too small for a crack or a dislocation to start locally, so this is an ideal strength, far above a real one. In our tests, other shaking and a finer k-mesh changed 15 strengths of six boundaries by a median 2%, but one by over 10% (Cu with Bi), and moved Cu's stresses before the peak by up to 9% of its strength, and Al's by about 5%. Merely rerunning an Ir boundary that rearranges changed its strength by up to 12%. Doubling the cell's narrow side lowered the strength of Mo's Σ5 (310) by 11%, and made the Σ3 (111) of Mo and W give way sooner too, but didn't change that of NiAl's Σ5 (310). A second code, our DFT code, with the unstretched cell's height and shear relaxed, gave seven r²SCAN strengths from 5% lower to 0.5% higher. This sort passed its lab check, of the sign of a guest's effect in metals, but with no margin. By the median of two or three boundaries, r²SCAN had the right sign for 36 of 37 pairs of guest and metal that mechanical tests find embrittled, and for 4 of 6 that they find strengthened. Three of those six changes are within 2% of zero, and it wrongly has Th weaken Ir by about 30%. Two more pairs had too few values. Most of the measurements are loose, and the strengths' sizes are unchecked."], "members": [{"member": "Σ5 (210)[001] symmetric tilt boundary, at 7.0 atoms per nm²", "note": "At its highest point in PBEsol and RPBE the fixed cell also bears a shear stress, of up to 8% of its strength, so grains that were free to slide might give another value. In PBEsol and RPBE, the boundary with Ti left its starting form before its highest stress, as neighbours slid by over 1 Å, so that is a rearranged structure's.", "r²SCAN": -2.7, "PBEsol": -11.5, "RPBE": -10.9}, {"member": "Σ5 (310)[001] symmetric tilt boundary, at 4.9 atoms per nm²", "r²SCAN": 16.1, "PBEsol": 22.5, "RPBE": 30.7}], "agreement": {"margin": 10.0, "all methods": {"on_each_member's_sign": {"agree": 1, "disagree": 0, "too_close_to_tell": 1}, "on_each_pair's_order": {"agree": 1, "disagree": 0}}, "PBEsol against r²SCAN": {"on_each_member's_sign": {"agree": 1, "disagree": 0, "too_close_to_tell": 1}, "on_each_pair's_order": {"agree": 1, "disagree": 0}, "mean_difference": -1.2, "mean_absolute_difference_as_percent_of_the_mean_size": null, "mean_absolute_difference_in_changes_between_members_as_percent_of_their_mean_size": 80.9}, "RPBE against r²SCAN": {"on_each_member's_sign": {"agree": 1, "disagree": 0, "too_close_to_tell": 1}, "on_each_pair's_order": {"agree": 1, "disagree": 0}, "mean_difference": 3.2, "mean_absolute_difference_as_percent_of_the_mean_size": null, "mean_absolute_difference_in_changes_between_members_as_percent_of_their_mean_size": 121.3}}}]}